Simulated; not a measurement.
{"formula": "ReP2O7", "space_group": "P2_1", "property": "effective masses", "method": {"name": "r²SCAN without spin–orbit coupling or phonons, as the bare bands' conductivity masses, averaged over each edge's carriers at 300 K", "program": "The DFT code and BoltzTraP2 26.3.1"}, "notes": ["A carrier's mass is the harmonic mean over directions.", "The distance to the next band is the least at one k-point, among the states within 0.1 eV of the edge.", "Spin–orbit coupling on its heavy atoms can change the masses markedly.", "The moments are held in their order, which a real crystal may have lost at 300 K. Another order, even of nearly the same energy, can halve or double a heavy mass.", "The remaining notes are on the crystal's structure and ground state.", "With spin–orbit coupling a gap in r²SCAN is usually too narrow, so it needn't be nearer the real one than the gap without.", "The magnetic orders were compared without spin–orbit coupling, which is strong on Re, and can change which is lowest.", "r²SCAN can choose the wrong magnetic order, or give one to a crystal that really has none."], "caution": "Some of these results are doubtful; see the notes after them.", "structure": {"cell": {"a": 4.882, "b": 8.102, "c": 7.049, "beta": 106.92}, "sites": [["Re", "2a", 0.2175, 0, 0.2286], ["P", "2a", 0.2265, 0.7351, 0.6072], ["P", "2a", 0.3943, 0.3137, 0.0069], ["O", "2a", 0.0384, 0.1896, 0.3331], ["O", "2a", 0.14, 0.8384, 0.4216], ["O", "2a", 0.165, 0.4452, 0.9596], ["O", "2a", 0.2775, 0.1401, 0.0109], ["O", "2a", 0.406, 0.5838, 0.5936], ["O", "2a", 0.4176, 0.8564, 0.7726], ["O", "2a", 0.4132, 0.8162, 0.1279]], "relaxed_in": "r²SCAN", "starting_structure": "a guess, made by putting other elements into another crystal's structure, and relaxing or resizing it with learned potentials"}, "values": {"electron_mass_mₑ": 5.5, "electron_masses_by_direction_mₑ": {"at 4° from [10−1]": 3.8, "along b": 4.2, "at 17° from [101]": 25}, "electron_density_of_states_mass_mₑ": 4.6, "effective_density_of_conduction_states_at_300_K_per_cm3": 2.5e+20, "distance_to_the_next_conduction_band_of_its_spin_eV": 0.03, "hole_mass_mₑ": 8.7, "hole_masses_by_direction_mₑ": {"at 20° from a": 5.9, "along b": 7.9, "at 20° from the normal to the ab plane": 20}, "hole_density_of_states_mass_mₑ": 7.8, "effective_density_of_valence_states_at_300_K_per_cm3": 5.5e+20, "distance_to_the_next_valence_band_of_its_spin_eV": 0.0}, "ground_state": {"method": "r²SCAN", "program": "dft", "energy_above_hull_meV_per_atom": 0, "magnetic_order": "antiferromagnetic"}, "notes_on_the_results": {"notes": ["The magnetic cell is twice as large as the crystal's primitive cell. That folds the bands, so the next band can be the same one, brought from another wavevector.", "The remaining notes are on the crystal's structure and ground state.", "The ground state's band edges weren't searched for again with spin–orbit coupling, so its gap with that may be too wide.", "Without a U, the gap in r²SCAN of a compound with moments on an open d shell can be several times too narrow."], "on_the_method": {"known_error": "We have no test on magnets or on bands as narrow as its electrons' and holes', whose masses depend strongly on the functional, and whose real carriers often hop as small polarons."}}, "run_times": {"this_property": ["r²SCAN single point with band energies, 5 runs (40 atoms, 72 k-points, spin-polarised): from 1.8 min (bands at 39 k-points) to 11 min (bands at 320 k-points) on 16 vCPUs (Intel Xeon), summing to 30 min.", "BoltzTraP2, band interpolation and Boltzmann transport (40 atoms, 24 bands, 330 irreducible k-points): 10 s on 4 vCPUs (AMD EPYC).", "Together these used 8.0 vCPU-hours."]}}